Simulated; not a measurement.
{"material": "I-42d ZnGeAs₂(110) on P-1 Ca₂V₂O₇(001)", "family": "junctions of semiconductors and insulators", "design": {"substrate": "Ca2V2O7", "film": "ZnGeAs2", "fit": 1}, "method": "One abrupt interface between two stoichiometric slabs in vacuum, at 0 K, with the film strained to the substrate. Indices are on the axes of each space group's standard setting. Each crystal was relaxed beforehand in r²SCAN+rVV10 in VASP. The learned potential PET-MAD ranked its faces and endings, and with D3 chose the arrangement, and but for magnetic metals and some other magnets set the film's thinning and inner displacements and each slab's far face, which DFT holds as they are. r²SCAN+rVV10 in our DFT code (PAW, 480 eV, dipole correction) relaxed up to 6 Å on each side of the interface, and the same atoms of each slab alone, for up to three pairs of endings. The values are those of the pair with the highest work of separation less the cost of its two cuts, which is the potential's less what the bare slabs gain in DFT. Band edges are those of the unstrained bulk crystals in HSE06, plus any spin–orbit shift from r²SCAN in VASP, lined up by the atoms' potentials in each slab's middle, and followed to the interface along any field there.", "check_against_measurements": {"summary": "The valence offsets were compared with published measurements on 103 pairs, whatever face was measured, and the conduction offsets on 40, many of them derived from measured gaps. They were 0.91 and 0.93 eV off (root mean square). Half of the valence offsets were within 0.38 eV, but 19 missed by over 1 eV, and the worst by 3.9 eV. Sorted afterwards, those with a face that is said to be made neutral by a partly filled plane, or with a warning of a field, did no better than predicting no change, and those with a gap of over 6 eV were about 1.2 eV off. The work and the dipole are unchecked. About a fifth of the library was added after this comparison: most of its magnets, ordered alloys and semimetals, every crystal of over 24 atoms, and those with Pr, Nd or a noble gas.", "properties": {"valence offset": {"bar": "missed, with a mean error in a change of 0.92 eV, against a bar of 0.35 and 1.76 for predicting no change", "least_change_taken_as_resolved": "0.95 eV"}, "conduction offset": {"bar": "missed, with a mean error in a change of 0.70 eV, against a bar of 0.35 and 1.42 for predicting no change", "least_change_taken_as_resolved": "0.95 eV"}}}, "known_limit": "Our DFT code often warns that a k-mesh, which is shifted off Γ, lacks the crystal's symmetry. For 107 bulk crystals with that warning, the HSE06 gaps were within 0.1 eV of VASP's. Its effect on the slabs is untested.", "warnings": ["Nothing tests how far the two crystals would react in time, or whether this interface could be grown. Other faces, endings or oxygen contents can give very different values."], "caution": "Some of these results are doubtful; see the notes after them.", "substrate": {"formula": "Ca2V2O7", "space_group": "P-1", "lattice_lengths_A": [6.649, 6.915, 6.995], "face": "(001)", "cells_in_the_ending": 1, "outer_planes_before_relaxing": "O, O₂ at 1.3 Å, V at 1.8 Å, CaVO at 2.4 Å (the cut goes through a plane of VO₂, and leaves it partly filled, with O)", "on_the_relaxed_bare_face": "each element's outermost atom lies at a depth of 0.0 Å for O, 1.2 Å for V and 2.1 Å for Ca", "hse06_gap_eV": 4.51, "r2scan_rvv10_gap_without_spin_orbit_coupling_eV": 3.19, "spin_orbit_coupling_included": false, "bare_ionisation_energy_eV": 9.27, "bare_electron_affinity_eV": 4.76}, "film": {"formula": "ZnGeAs2", "space_group": "I-42d", "lattice_lengths_A": [5.655, 5.655, 11.166], "face": "(110)", "cells_in_the_ending": 1, "outer_planes_before_relaxing": "ZnGeAs₂, ZnGeAs₂ at 2.0 Å", "on_the_relaxed_bare_face": "each element's outermost atom lies at a depth of 0.0 Å for As, 0.8 Å for Zn and 0.8 Å for Ge", "note": "The lattice lengths are the unstrained crystal's, and the bare levels the strained film's.", "hse06_gap_eV": 1.02, "r2scan_rvv10_gap_without_spin_orbit_coupling_eV": 0.65, "spin_orbit_coupling_included": true, "bare_ionisation_energy_eV": 5.19, "bare_electron_affinity_eV": 4.17}, "fit": "2 cells of ZnGeAs₂(110) on 2 of Ca₂V₂O₇(001), with [1-11] along [010], in 91.3 Å² and 228 atoms; the film is strained by +4.5% and −2.1% in the plane and −1.1% along its normal", "values": {"valence_offset_eV": 3.69, "conduction_offset_eV": 0.2, "work_of_separation_J_per_m2": 0.47, "shortest_distance_across_A": 1.84, "interface_dipole_eV": -0.39, "alignment": "staggered (type II), with the lower conduction edge in Ca₂V₂O₇ and the higher valence edge in ZnGeAs₂"}, "standard_errors": {"work_of_separation_J_per_m2": 0.07, "interface_dipole_eV": 0.73, "shortest_distance_across_A": 0.04}, "definitions": {"valence_offset_eV": "The film's valence edge less the substrate's.", "conduction_offset_eV": "The film's conduction edge less the substrate's.", "work_of_separation_J_per_m2": "The energy to part the interface into two relaxed slabs, with the film still strained.", "shortest_distance_across_A": "The shortest distance between an atom of the substrate and one of the film.", "interface_dipole_eV": "How far joining raises the film's levels against the substrate's, from where a common vacuum level puts them.", "standard_errors": "Rough allowances for tied endings, a field in a slab, charge in r²SCAN's bands or a semimetal's gap on the k-mesh. They aren't statistical, and leave out the method's own error."}, "search": ["the learned potential PET-MAD, with D3's dispersion, relaxed 32 placings of 2 pairs of endings, and has a work of separation of 0.54 J/m² for this one", "Ca₂V₂O₇ ends, before relaxing and in one cell of its face, in O, O₂ at 1.3 Å, V at 1.8 Å, CaVO at 2.4 Å (the cut goes through a plane of VO₂, and leaves it partly filled, with O)", "ZnGeAs₂ ends, before relaxing and in one cell of its face, in ZnGeAs₂, ZnGeAs₂ at 2.0 Å"], "other_endings": ["in the same DFT with Ca₂V₂O₇ ending in O, CaO₂ at 0.5 Å, CaVO at 1.1 Å, VO at 1.8 Å, which ranks 0.07 J/m² behind: valence offset +3.69 eV, conduction offset +0.20 eV, dipole +1.07 eV and work of separation 0.33 J/m², with a bare ionisation energy of 7.80 eV for Ca₂V₂O₇ and As–O nearest across (its joined cell's furthest atom, of Ge, moved 0.64 Å)", "another pair of endings ties with the first, in this ranking or in the potential's alone, so its values could have come first"], "bonding": "shortest distance across 1.84 Å (As–O, the film's atom first); contacts within 1.17 times their covalent radii and 0.7 Å of both atoms' shortest: As–O 1.1 per nm² at 1.84 Å, Ge–O 1.1 per nm² at 1.86 Å, As–V 1.1 per nm² at 2.82 Å, Ge–Ca 1.1 per nm² at 3.19 Å, As–Ca 2.2 per nm² at 3.27–3.28 Å", "structure": {"cell_A": [[0.838, 6.864, 0.0], [-13.297, 0.0, 0.0], [0.0, 0.0, 56.0]], "symbols": "O O O V V Ca O O Ca O O O O Ca O O Ca V V O O O O O O V V Ca O O Ca O O O O Ca O Ca O V V O O O O O O V V Ca O O Ca O O O O Ca O O Ca V V O O O O O O V V Ca O O Ca O O O O Ca O O Ca V V O O O O O O V V Ca O O Ca O O O O Ca O Ca O V V O O O O O O V V Ca O O Ca O O O O Ca O O Ca V V O O O As Zn Ge As As Zn Ge As As Zn Ge As As Zn Ge As As Zn Ge As As Zn Ge As As Zn Ge As As Zn Ge As As Zn Ge As As Zn Ge As As Zn Ge As As Zn Ge As As Zn Ge As As Zn Ge As As Zn Ge As As Zn Ge As As Zn Ge As As Zn Ge As As Zn Ge As As Zn Ge As As Zn Ge As As Zn Ge As As Zn Ge As As Zn Ge As", "substrate_atoms": 132, "positions_from_the_learned_potential_A": [[-5.31, 0.09, 6.56], [-2.07, 5.5, 7.24], [0.01, 3.55, 8.0], [-3.44, 6.66, 7.74], [-1.11, 4.71, 8.47], [-4.47, 3.4, 8.73], [-3.59, 1.3, 8.31], [-4.27, 5.76, 8.94], [-1.43, 1.49, 9.05], [-2.2, 3.72, 9.38], [-0.46, 5.92, 9.47], [-6.23, 1.53, 10.52], [-4.7, 3.74, 11.05], [-5.31, 6.04, 11.04], [-2.51, 1.7, 11.15], [-3.08, 6.21, 11.58], [-2.33, 4.03, 11.66], [-5.65, 2.51, 11.79], [-2.99, 0.55, 12.25], [-0.62, 6.39, 12.39], [-0.3, 3.24, 12.59], [-4.67, 1.53, 12.84], [-5.2, 5.66, 13.62], [-2.92, 3.95, 13.87], [-2.59, 0.82, 14.05], [-0.22, 6.65, 14.2], [-4.21, 4.71, 14.69], [-0.91, 3.19, 14.89], [-0.13, 1.02, 14.89], [-0.7, 5.51, 15.3], [-4.53, 1.22, 15.3], [-5.16, 3.51, 15.49], [-3.58, 5.74, 15.88], [-2.72, 1.34, 16.86], [-1.14, 3.57, 17.25], [-1.78, 5.86, 17.44], [-5.6, 1.57, 17.44], [-5.39, 3.89, 17.85], [0.48, 6.06, 17.85], [-2.1, 2.37, 18.05], [-6.09, 0.43, 18.54], [-3.71, 6.26, 18.69], [-3.38, 3.13, 18.87], [-1.1, 1.43, 19.12], [-1.63, 5.55, 19.9], [-6.08, 3.73, 20.1], [-5.65, 0.72, 20.33], [-3.3, 6.53, 20.48], [-0.68, 4.59, 20.96], [-4.08, 3.01, 21.12], [-3.2, 0.87, 21.18], [-3.8, 5.4, 21.58], [-0.99, 1.09, 21.59], [-1.63, 3.35, 21.68], [-0.18, 5.58, 22.29], [-5.65, 1.69, 22.81], [-4.08, 3.73, 23.55], [-5.02, 5.87, 23.73], [-2.18, 1.61, 23.85], [-2.69, 6.11, 24.29], [-1.78, 3.98, 23.94], [-5.28, 2.67, 24.11], [-3.07, 0.73, 24.93], [0.36, 3.62, 24.86], [-4.57, 1.6, 25.39], [-2.06, 0.49, 26.32], [-11.96, 0.09, 6.56], [-8.72, 5.5, 7.24], [-6.64, 3.55, 8.0], [-10.09, 6.66, 7.74], [-7.76, 4.71, 8.47], [-11.11, 3.4, 8.73], [-10.24, 1.3, 8.31], [-10.92, 5.76, 8.94], [-8.08, 1.49, 9.05], [-8.85, 3.72, 9.38], [-7.11, 5.92, 9.47], [-12.88, 1.53, 10.52], [-11.35, 3.74, 11.05], [-11.96, 6.04, 11.04], [-9.16, 1.7, 11.15], [-9.73, 6.21, 11.58], [-8.98, 4.03, 11.66], [-12.3, 2.51, 11.79], [-9.63, 0.55, 12.25], [-7.27, 6.39, 12.39], [-6.95, 3.24, 12.59], [-11.32, 1.53, 12.84], [-11.85, 5.66, 13.62], [-9.57, 3.95, 13.87], [-9.24, 0.82, 14.05], [-6.86, 6.65, 14.2], [-10.85, 4.71, 14.69], [-7.56, 3.19, 14.89], [-6.78, 1.02, 14.89], [-7.35, 5.51, 15.3], [-11.18, 1.22, 15.3], [-11.81, 3.51, 15.49], [-10.23, 5.74, 15.88], [-9.37, 1.34, 16.86], [-7.79, 3.57, 17.25], [-8.42, 5.86, 17.44], [-12.25, 1.57, 17.44], [-12.04, 3.89, 17.85], [-6.17, 6.06, 17.85], [-8.74, 2.37, 18.05], [-12.74, 0.43, 18.54], [-10.36, 6.26, 18.69], [-10.03, 3.13, 18.87], [-7.75, 1.43, 19.12], [-8.28, 5.55, 19.9], [-12.67, 3.89, 20.17], [-12.27, 0.76, 20.37], [-9.93, 6.51, 20.5], [-7.33, 4.51, 20.93], [-10.67, 2.98, 21.02], [-9.87, 0.81, 21.34], [-10.49, 5.36, 21.53], [-7.58, 1.04, 21.49], [-8.31, 3.3, 21.75], [-6.6, 5.51, 22.05], [-12.64, 1.17, 23.56], [-11.0, 3.39, 23.26], [-11.57, 5.61, 23.58], [-7.81, 0.43, 23.91], [-9.36, 5.74, 24.28], [-8.73, 3.55, 24.03], [-11.87, 2.4, 24.4], [-9.22, 0.2, 24.76], [-6.55, 3.65, 24.55], [-10.05, 1.71, 24.76], [-7.94, 6.83, 26.42], [-1.72, 3.18, 49.44], [-2.92, 1.26, 48.66], [-5.78, 6.38, 48.64], [-5.33, 1.46, 49.21], [-4.76, 4.78, 47.15], [-2.34, 4.24, 47.28], [-5.92, 2.65, 47.16], [-1.29, 6.44, 47.13], [-5.25, 1.35, 45.16], [-5.5, 6.04, 45.16], [-2.82, 0.88, 45.17], [-1.7, 3.05, 45.19], [-1.28, 6.48, 43.19], [-5.93, 2.6, 43.19], [-2.39, 4.32, 43.19], [-4.82, 4.76, 43.2], [-1.71, 3.04, 41.21], [-2.81, 0.88, 41.22], [-5.5, 6.03, 41.22], [-5.23, 1.33, 41.22], [-4.81, 4.76, 39.24], [-2.39, 4.31, 39.24], [-5.92, 2.6, 39.24], [-1.28, 6.47, 39.24], [-5.24, 1.33, 37.26], [-12.58, 2.6, 37.26], [-2.81, 0.89, 37.27], [-1.7, 3.05, 37.26], [-1.28, 6.48, 35.28], [-5.93, 2.6, 35.28], [-2.39, 4.32, 35.28], [-4.82, 4.76, 35.29], [-1.71, 3.04, 33.31], [-2.81, 0.88, 33.31], [-5.5, 6.03, 33.31], [-5.23, 1.33, 33.31], [-4.82, 4.79, 31.29], [-2.41, 4.3, 31.3], [-5.92, 2.61, 31.33], [-1.29, 6.46, 31.36], [-5.27, 1.35, 29.31], [-12.67, 2.54, 29.17], [-2.84, 0.99, 29.44], [-1.74, 3.13, 29.27], [-1.16, 6.27, 27.77], [-5.94, 3.12, 27.74], [-2.49, 4.19, 27.11], [-4.74, 5.08, 27.09], [-7.95, 6.61, 49.44], [-9.15, 4.7, 48.66], [-12.85, 2.95, 48.64], [-11.56, 4.89, 49.21], [-11.83, 1.35, 47.15], [-9.4, 0.8, 47.28], [-12.15, 6.08, 47.16], [-8.36, 3.01, 47.13], [-11.48, 4.78, 45.16], [-12.57, 2.61, 45.16], [-9.05, 4.31, 45.17], [-7.93, 6.48, 45.19], [-8.35, 3.05, 43.19], [-12.16, 6.03, 43.19], [-9.46, 0.88, 43.19], [-11.89, 1.32, 43.2], [-7.94, 6.47, 41.21], [-9.04, 4.31, 41.22], [-12.57, 2.6, 41.22], [-11.46, 4.76, 41.22], [-11.88, 1.33, 39.24], [-9.46, 0.88, 39.24], [-12.15, 6.03, 39.24], [-8.35, 3.04, 39.24], [-11.47, 4.76, 37.26], [-5.51, 6.03, 37.26], [-9.04, 4.32, 37.27], [-7.93, 6.48, 37.26], [-8.35, 3.05, 35.28], [-12.16, 6.03, 35.28], [-9.46, 0.88, 35.28], [-11.89, 1.32, 35.29], [-7.94, 6.47, 33.31], [-9.04, 4.31, 33.31], [-12.57, 2.6, 33.31], [-11.46, 4.76, 33.31], [-11.91, 1.36, 31.27], [-9.5, 0.93, 31.4], [-12.15, 6.03, 31.35], [-8.34, 3.05, 31.36], [-11.42, 4.65, 29.43], [-5.48, 6.0, 29.21], [-8.97, 4.36, 29.37], [-7.88, 6.52, 29.53], [-8.38, 3.19, 27.34], [-12.0, 6.38, 27.93], [-9.51, 1.06, 27.71], [-11.84, 1.47, 27.1]], "relaxed_positions_A": [[-5.31, 0.09, 6.56], [-2.07, 5.5, 7.24], [0.01, 3.55, 8.0], [-3.44, 6.66, 7.74], [-1.11, 4.71, 8.47], [-4.47, 3.4, 8.73], [-3.59, 1.3, 8.31], [-4.27, 5.76, 8.94], [-1.43, 1.49, 9.05], [-2.2, 3.72, 9.38], [-0.46, 5.92, 9.47], [-6.23, 1.53, 10.52], [-4.7, 3.74, 11.05], [-5.31, 6.04, 11.04], [-2.51, 1.7, 11.15], [-3.08, 6.21, 11.58], [-2.33, 4.03, 11.66], [-5.65, 2.51, 11.79], [-2.99, 0.55, 12.25], [-0.62, 6.39, 12.39], [-0.3, 3.24, 12.59], [-4.67, 1.53, 12.84], [-5.2, 5.66, 13.62], [-2.92, 3.95, 13.87], [-2.59, 0.82, 14.05], [-0.22, 6.65, 14.2], [-4.21, 4.71, 14.69], [-0.91, 3.19, 14.89], [-0.13, 1.02, 14.89], [-0.7, 5.51, 15.3], [-4.53, 1.22, 15.3], [-5.16, 3.51, 15.49], [-3.58, 5.74, 15.88], [-2.72, 1.34, 16.86], [-1.14, 3.57, 17.25], [-1.78, 5.86, 17.44], [-5.6, 1.57, 17.44], [-5.39, 3.89, 17.85], [0.48, 6.06, 17.85], [-2.1, 2.37, 18.05], [-6.09, 0.43, 18.54], [-3.71, 6.26, 18.69], [-3.38, 3.13, 18.87], [-1.1, 1.43, 19.12], [-1.63, 5.55, 19.9], [-6.07, 3.76, 20.08], [-5.67, 0.7, 20.31], [-3.3, 6.55, 20.48], [-0.66, 4.6, 20.97], [-4.07, 3.06, 21.16], [-3.21, 0.91, 21.16], [-3.78, 5.43, 21.59], [-1.0, 1.09, 21.67], [-1.61, 3.37, 21.7], [-0.13, 5.6, 22.26], [-5.65, 1.82, 22.68], [-4.05, 3.73, 23.55], [-5.04, 5.83, 23.87], [-2.17, 1.59, 23.81], [-2.66, 6.08, 24.25], [-1.78, 3.94, 24.0], [-5.28, 2.68, 24.06], [-3.08, 0.7, 24.89], [0.36, 3.63, 24.82], [-4.64, 1.52, 25.28], [-2.13, 0.51, 26.31], [-11.96, 0.09, 6.56], [-8.72, 5.5, 7.24], [-6.64, 3.55, 8.0], [-10.09, 6.66, 7.74], [-7.76, 4.71, 8.47], [-11.11, 3.4, 8.73], [-10.24, 1.3, 8.31], [-10.92, 5.76, 8.94], [-8.08, 1.49, 9.05], [-8.85, 3.72, 9.38], [-7.11, 5.92, 9.47], [-12.88, 1.53, 10.52], [-11.35, 3.74, 11.05], [-11.96, 6.04, 11.04], [-9.16, 1.7, 11.15], [-9.73, 6.21, 11.58], [-8.98, 4.03, 11.66], [-12.3, 2.51, 11.79], [-9.63, 0.55, 12.25], [-7.27, 6.39, 12.39], [-6.95, 3.24, 12.59], [-11.32, 1.53, 12.84], [-11.85, 5.66, 13.62], [-9.57, 3.95, 13.87], [-9.24, 0.82, 14.05], [-6.86, 6.65, 14.2], [-10.85, 4.71, 14.69], [-7.56, 3.19, 14.89], [-6.78, 1.02, 14.89], [-7.35, 5.51, 15.3], [-11.18, 1.22, 15.3], [-11.81, 3.51, 15.49], [-10.23, 5.74, 15.88], [-9.37, 1.34, 16.86], [-7.79, 3.57, 17.25], [-8.42, 5.86, 17.44], [-12.25, 1.57, 17.44], [-12.04, 3.89, 17.85], [-6.17, 6.06, 17.85], [-8.74, 2.37, 18.05], [-12.74, 0.43, 18.54], [-10.36, 6.26, 18.69], [-10.03, 3.13, 18.87], [-7.75, 1.43, 19.12], [-8.28, 5.55, 19.9], [-12.65, 3.9, 20.15], [-12.3, 0.74, 20.35], [-9.93, 6.53, 20.5], [-7.31, 4.53, 20.94], [-10.65, 3.02, 21.07], [-9.87, 0.85, 21.3], [-10.48, 5.38, 21.55], [-7.58, 1.05, 21.54], [-8.29, 3.33, 21.76], [-6.57, 5.53, 22.05], [-12.65, 1.16, 23.52], [-10.95, 3.39, 23.3], [-11.54, 5.58, 23.63], [-7.75, 0.5, 23.92], [-9.28, 5.71, 24.21], [-8.72, 3.5, 24.09], [-11.89, 2.37, 24.41], [-9.19, 0.18, 24.75], [-6.53, 3.71, 24.49], [-10.07, 1.65, 24.74], [-7.96, 6.81, 26.4], [-1.73, 3.21, 49.44], [-2.94, 1.29, 48.65], [-5.8, 6.41, 48.63], [-5.34, 1.49, 49.2], [-4.78, 4.81, 47.14], [-2.35, 4.26, 47.27], [-5.93, 2.68, 47.15], [-1.31, 6.47, 47.12], [-5.27, 1.38, 45.15], [-5.52, 6.07, 45.15], [-2.84, 0.91, 45.16], [-1.72, 3.08, 45.19], [-1.3, 6.51, 43.18], [-5.95, 2.63, 43.18], [-2.41, 4.35, 43.18], [-4.84, 4.78, 43.19], [-1.72, 3.07, 41.2], [-2.83, 0.91, 41.21], [-5.52, 6.06, 41.21], [-5.25, 1.36, 41.21], [-4.83, 4.79, 39.23], [-2.41, 4.34, 39.23], [-5.94, 2.63, 39.23], [-1.3, 6.5, 39.23], [-5.26, 1.35, 37.25], [-12.59, 2.63, 37.25], [-2.83, 0.91, 37.26], [-1.71, 3.07, 37.26], [-1.3, 6.51, 35.28], [-5.95, 2.63, 35.27], [-2.41, 4.35, 35.28], [-4.84, 4.78, 35.28], [-1.72, 3.07, 33.3], [-2.83, 0.91, 33.3], [-5.52, 6.06, 33.3], [-5.25, 1.36, 33.3], [-4.84, 4.82, 31.29], [-2.43, 4.32, 31.3], [-5.93, 2.63, 31.32], [-1.3, 6.49, 31.34], [-5.29, 1.37, 29.31], [-12.67, 2.57, 29.19], [-2.85, 1.03, 29.44], [-1.74, 3.16, 29.26], [-1.2, 6.28, 27.78], [-5.94, 3.12, 27.74], [-2.5, 4.2, 27.1], [-4.78, 5.07, 27.04], [-7.96, 6.64, 49.44], [-9.17, 4.72, 48.65], [-12.87, 2.98, 48.63], [-11.57, 4.92, 49.2], [-11.84, 1.38, 47.14], [-9.42, 0.83, 47.27], [-12.16, 6.11, 47.15], [-8.38, 3.04, 47.12], [-11.49, 4.81, 45.15], [-12.59, 2.64, 45.15], [-9.07, 4.34, 45.16], [-7.95, 6.51, 45.19], [-8.36, 3.08, 43.18], [-12.18, 6.06, 43.18], [-9.47, 0.91, 43.18], [-11.9, 1.35, 43.19], [-7.95, 6.5, 41.2], [-9.06, 4.34, 41.21], [-12.59, 2.63, 41.21], [-11.48, 4.79, 41.21], [-11.9, 1.36, 39.23], [-9.48, 0.91, 39.23], [-12.17, 6.06, 39.23], [-8.37, 3.07, 39.23], [-11.49, 4.79, 37.25], [-5.53, 6.06, 37.25], [-9.06, 4.35, 37.26], [-7.94, 6.51, 37.26], [-8.36, 3.08, 35.28], [-12.18, 6.06, 35.27], [-9.47, 0.91, 35.28], [-11.9, 1.35, 35.28], [-7.95, 6.5, 33.3], [-9.06, 4.34, 33.3], [-12.59, 2.63, 33.3], [-11.48, 4.79, 33.3], [-11.92, 1.38, 31.27], [-9.51, 0.96, 31.4], [-12.17, 6.06, 31.34], [-8.35, 3.08, 31.34], [-11.41, 4.68, 29.43], [-5.47, 5.99, 29.18], [-8.98, 4.37, 29.37], [-7.88, 6.53, 29.52], [-8.38, 3.2, 27.33], [-12.04, 6.37, 27.89], [-9.51, 1.06, 27.71], [-11.85, 1.48, 27.08]], "largest_force_eV_per_A": 0.051}, "notes_on_the_results": {"warnings": ["Ca₂V₂O₇'s bare levels, and so the dipole, are those of its partly filled plane, and may be far from a real surface's. So may the line-up, where the crystals hardly bond.", "The joined cell has rearranged, moving an atom of O in Ca₂V₂O₇ by 1.4 Å, and another search could end elsewhere."]}, "run_times": ["structure search with the learned potential PET-MAD and D3 (228 atoms): 673 s on 16 vCPUs (AMD EPYC).", "r²SCAN+rVV10 potentials and edges of a bulk crystal in our DFT code, 2 runs (8 to 22 atoms): 7 to 8 s each on 16 vCPUs (AMD EPYC, Intel Xeon).", "HSE06 band edges of a bulk crystal in our DFT code (22 atoms): 12 s on 60 vCPUs (AMD EPYC).", "HSE06 band edges of a bulk crystal in our DFT code (8 atoms): 28 s on 16 vCPUs (Intel Xeon).", "r²SCAN+rVV10 relaxation of a slab in our DFT code, 5 runs (96 to 228 atoms): 119 to 1,358 s each on 16 vCPUs (AMD EPYC, Intel Xeon).", "r²SCAN+rVV10 single point of a slab in our DFT code, 5 runs (96 to 228 atoms): 81 to 747 s each on 16 vCPUs (AMD EPYC)."]}